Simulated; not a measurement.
{"property": "ideal tensile strength", "host": "RuAl", "host_structure": "B2", "load": "tension along [2 1 0]", "series": ["Ideal strengths of B2 RuAl", "The ideal strength of B2 crystals in tension along [2 1 0]"], "definition": "The crystal is stretched along [2 1 0], which is z, with its atoms and the other five stresses relaxed. The x axis is along [0 0 1]. The ideal strength is the first peak of the true stress against the engineering strain, along a path that keeps the cell's periodicity and the symmetry that the load leaves. It is an upper bound for a crystal with no defects, and real ones usually fail far below it.", "method": "r²SCAN, PBEsol and RPBE each relaxed the crystal and followed its own path, in VASP 6.6.1 (a patched build), in a cell of 2 atoms with 5,488 k-points and Methfessel–Paxton smearing of 0.2 eV. All values are from plane waves to 600 eV and the PAW datasets Ru_sv_GW and Al. Stresses were corrected for the basis's Pulay stress. An optimiser of ours relaxed whatever the load's symmetry leaves free, until what was left should change the stress by about 1% or 0.02 GPa, though a point, even the peak, can be some 6% high where the crystal is about to give way. The highest point was then nudged, within that symmetry, and relaxed again more tightly. A fall of under 2% or 0.12 GPa isn't counted as a peak. The peak is the highest calculated point, so its strain can be off by half a step, and its stress can be about 2% low. The runs had no spin, and at the highest stress a start from parallel moments found no lower state. r²SCAN's path was tested near its highest stress, and further back if it was unstable there. The test took the phonons by finite displacements (Phonopy), at the 16 wavevectors of a supercell of 32 atoms with 160 k-points, and long waves in every direction from the elastic constants under that stress. It misses instabilities at other wavevectors, and any that has healed by that strain. Wavevectors are in the conventional cell's reciprocal vectors. There is no spin–orbit coupling, zero-point motion or temperature.", "known_errors": "On the cases calculated so far, the main method missed its check against published measurements, most of them taken from abstracts or at second hand: the limit in tension should be at least the strength of the best whiskers, nanowires and sheets, and was 2.4 times that at the median of 31 axes. But it was over 10% below in 5, mostly fcc metals along [1 1 0], whose measurements are themselves doubtful. Over all, the order was right in 84% of the pairs whose measurements differ by over 30%. In a sample of cases, a finer k-mesh with less smearing moved most peaks by under 1%, but several metals' by up to 7%. Where a curve pauses, the mesh can also decide whether that pause counts as the first peak, and so change the value severalfold. Single points in a second code, our DFT code, on the same structures gave most peak stresses within 2%, and all over 1 GPa within 6%. A metal's first slope is less certain than its peak. ", "peak_stress_GPa": {"r2SCAN": 31.4, "PBEsol": 28.4, "RPBE": 25.8}, "strain_at_the_peak_percent": {"r2SCAN": 19.7, "PBEsol": 17.5, "RPBE": 18.1}, "how_the_path_ends": {"r2SCAN, PBEsol and RPBE": "The stress passes through a smooth peak."}, "earlier_instability": "In r²SCAN the path becomes unstable at about 16.6% strain and 29.7 GPa, which is 95% of its highest stress, by a soft phonon at q = (0.5, 0.5, 0). Beyond that the crystal would leave this path. It may fail there, or turn into a less symmetric form that carries more, which wasn't followed.", "peak_stress_over_modulus_under_this_load_r2SCAN": 0.112, "unstrained_crystal": {"space_group": "Pm-3m (221)", "conventional_cell_to_which_the_indices_refer": {"r2SCAN": {"a_ang": 2.981}, "PBEsol": {"a_ang": 2.977}, "RPBE": {"a_ang": 3.02}}, "modulus_under_this_load_from_the_elastic_constants_r2SCAN_GPa": 279, "the_same_from_a_parabola_through_the_path's_first_three_points_r2SCAN_GPa": 278, "structure_r2SCAN": {"cell_ang": [[0.0, 1.333, 2.666], [0.0, -2.666, 1.333], [2.981, 0.0, 0.0]], "atoms_ang": ["Ru 0.000 0.000 0.000", "Al 1.490 -0.667 2.000"]}}, "path_r2SCAN": {"columns": ["strain_percent", "stress_GPa", "energy_meV_per_atom", "volume_change_percent", "strain_along_x_percent", "strain_along_y_percent", "the_Ru–Ru_bond_that_stretches_most_ang"], "rows": ["0.0 | 0.01 | 0.0 | 0.0 | 0.0 | 0.0 | 2.981", "1.0 | 2.73 | 1.1 | 0.4 | -0.4 | -0.2 | 3.006", "2.5 | 6.6 | 6.8 | 1.1 | -0.9 | -0.5 | 3.045", "5.0 | 12.4 | 26.1 | 2.2 | -1.6 | -1.0 | 3.111", "7.5 | 17.5 | 56.0 | 3.5 | -2.3 | -1.5 | 3.177", "10.0 | 21.9 | 95.0 | 4.7 | -2.8 | -2.0 | 3.244", "12.5 | 25.6 | 141.5 | 6.0 | -3.3 | -2.6 | 3.312", "15.0 | 28.5 | 193.8 | 7.3 | -3.7 | -3.1 | 3.381", "17.5 | 30.5 | 250.4 | 8.4 | -4.2 | -3.7 | 3.452", "19.1 | 31.3 | 287.0 | 9.0 | -4.6 | -4.0 | 3.499", "19.7 | 31.4 | 301.0 | 9.3 | -4.7 | -4.2 | 3.518", "20.0 | 31.3 | 309.3 | 9.4 | -4.8 | -4.3 | 3.53", "20.6 | 30.5 | 323.7 | 9.4 | -5.2 | -4.4 | 3.559", "21.2 | 24.9 | 336.8 | 8.2 | -6.7 | -4.4 | 3.635", "22.5 | 21.6 | 358.2 | 7.8 | -7.7 | -4.6 | 3.706"]}, "path_PBEsol_strain_percent_and_stress_GPa": "0.0 0.0; 1.0 2.65; 2.5 6.4; 5.0 12.0; 7.5 16.9; 10.0 21.0; 12.5 24.4; 15.0 26.9; 17.5 28.4; 18.1 28.4", "path_RPBE_strain_percent_and_stress_GPa": "0.0 0.01; 1.0 2.38; 2.5 5.73; 5.0 10.8; 7.5 15.1; 10.0 18.8; 12.5 21.8; 15.0 24.1; 17.5 25.7; 18.1 25.8; 18.8 25.7; 19.1 25.2; 19.4 24.8; 20.0 21.7", "at_the_highest_stress_r2SCAN": {"space_group": "P2/m (10)", "stresses_xx_yy_zz_yz_xz_xy_GPa_tension_positive": [0.01, 0.01, 31.4, 0.02, 0.0, 0.0], "bonds_in_the_cell_with_their_lengths_unstrained_and_here_ang": ["1 Ru–Ru: 2.98 to 3.52", "1 Al–Al: 2.98 to 3.52", "4 Ru–Al: 2.58 to 2.82", "4 Ru–Al: 2.58 to 2.56", "1 Ru–Ru: 2.98 to 2.92", "1 Al–Al: 2.98 to 2.92", "1 Ru–Ru: 2.98 to 2.84", "1 Al–Al: 2.98 to 2.84"], "structure": {"cell_ang": [[0.0, 1.277, 3.278], [0.0, -2.555, 1.42], [2.842, 0.0, 0.0]], "atoms_ang": ["Ru 0.000 0.000 0.000", "Al 1.421 -0.639 2.349"]}}, "run_times": ["r²SCAN relaxation of the crystal, in VASP (2 atoms): 242 s on 16 vCPUs (AMD EPYC).", "r²SCAN relaxations along the path, in VASP, 3 runs (2 atoms): 824 to 1,401 s each on 16 vCPUs (AMD EPYC).", "r²SCAN single point at the peak, and a trial of moments, in VASP (2 atoms): 3,129 s on 16 vCPUs (AMD EPYC).", "r²SCAN phonons and stiffness of the unstrained crystal, in VASP (32 atoms): 1,253 s on 32 vCPUs (AMD EPYC).", "r²SCAN phonons and stiffness of the strained crystal, in VASP, 3 runs (32 atoms): 4,782 to 11,980 s each on 32 vCPUs (AMD EPYC).", "PBEsol relaxation of the crystal, in VASP (2 atoms): 28 s on 16 vCPUs (AMD EPYC).", "PBEsol relaxations along the path, in VASP (2 atoms): 828 s on 16 vCPUs (Intel Xeon).", "RPBE relaxation of the crystal, in VASP (2 atoms): 31 s on 16 vCPUs (AMD EPYC).", "RPBE relaxations along the path, in VASP (2 atoms): 962 s on 16 vCPUs (AMD EPYC)."]}